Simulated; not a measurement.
{"reaction": "Ru(C6H6) + Cl2 → Ru(C6H6)Cl2", "what": "Oxidative addition in the gas: the metal inserts into the Cl–Cl bond of Cl2.", "abbreviations": {"C6H6": "benzene, C6H6"}, "about": "One reaction of two uncharged molecules in the gas. The first is a precursor for atomic layer or chemical vapour deposition, a fragment of one or the product of its earlier exchanges, and the other a co-reactant, etchant, by-product or radical that it may meet. Such reactions run where doses overlap, and are only analogues of those on a surface. The reaction was listed by rule, so the same pair may react faster in another way, and its molecules may never have been made. Each is taken as a monomer, though some, such as BH3 and many of Al's, dimerise. Formulas show which atoms are joined, and no multiple bonds.", "method": {"program": "PySCF 2.15.1, in Gaussian basis sets with density fitting. Elements beyond Kr have scalar-relativistic core potentials, and lighter ones no relativity.", "search": "The learned potential OrbMol-v2 searched each molecule's shapes, conformers and spins. It sought the path from random guesses with the bonds half made, and by drawing the free molecules together, and followed each saddle down on both sides. Isomers of one complex are taken to interconvert freely.", "structures": "The lowest few forms of each molecule and the lowest path's saddles were relaxed in ωB97X-D3(BJ), in def2-TZVP with def2-SVP on C and H. So were that path's intermediates, and the reactants' complex and the deepest one where the potential binds them by over 34 kJ/mol, in one whole spin. That functional also gave the harmonic vibrations (by finite differences), the dipoles, the Mayer bond orders and the Hirshfeld charges, whose free atoms are spherical, spin-restricted Hartree–Fock ones. A structure that is marked as repeated is ωB97X-V's instead, as are its vibrations.", "energies": "Single points on those structures in def2-TZVPD, with no counterpoise correction. ωB97M-V is the main method, and each molecule has the spin that is lowest in it. Open shells are unrestricted, and so is a singlet saddle, pair's complex or molecule with a partly filled d shell, where ωB97X-D3(BJ) finds that lower. Those states were tested for stability only in that functional, from which the others start. The d⁰ molecules of Cr, Ru and Os were tested too, unless a doubt says otherwise, but are taken as open shells only where all four functionals prefer that by 8 kJ/mol or more, since exact exchange favours it. Other singlet molecules are restricted and untested. r²SCAN has no exact exchange, and usually puts barriers too low. Spin–orbit coupling is left out, but for the levels of free O, OH and halogen atoms, which are from separate first-order PBE0 runs in our DFT code.", "CCSD(T)": "On restricted Hartree–Fock orbitals with a frozen core, in def2-TZVPP, plus MP2's change on going to def2-QZVPP. It isn't extrapolated to a complete basis. Transition metals' outer s and p shells, and the d shells of Ga to Br and In to I, are correlated in these valence bases with no counterpoise correction, which overbinds their saddles and complexes (by up to 26 kJ/mol, or 39%, in a few tests in MP2).", "thermal_terms": "Ideal gases at 1 bar, of rigid rotors with unscaled harmonic vibrations, each in one conformer. The entropy of modes under about 100 cm⁻¹ is damped by Grimme's formula. All the methods share these terms.", "rates": "Transition-state theory from the free reactants over each saddle, with Eckart's tunnelling. That is in series with their meeting, as hard spheres 5 Å across, and with the products' parting, by detailed balance with such a meeting (or for a single product, with its falling apart at kT/h). They're forward rates, in the limit of high pressure, with any complex in a steady state. An error of 10 kJ/mol changes one eightfold at 300 °C. The shared entropies' error can be tenfold too, and isn't in the spread."}, "known_errors": ["Against measurements on small molecules, ωB97M-V missed three of our five marks. Its reaction enthalpies are off by 7 kJ/mol on average (8%) in 27 cases with no transition metal, which passed, and by 20 (24%) in 14 with one, which missed. Its 16 rates of abstraction are off threefold on average, which passed. Its 12 other rates are off twentyfold, and their changes between like cases by 106%, which missed. The worst are its only two of transition metals: Ti(NMe2)4 with NH3 is ten million times too slow, for no known reason, and Fe(CO)4 with H2, which changes spin, 20,000 times too fast. Its 20 activation energies are off by 7 kJ/mol (42%), which missed. In that order CCSD(T), which lacks that Ti case, is off by 6%, 16%, elevenfold, eightfold and 21%. Four more cases have no calculated rate. Nearly all the rates are of silanes and germanes, and none is of Mo, W, Ru, Rh or Ir, nor of an exchange between centres, a silylation, an addition to an oxo or a transfer of O.", "In 47 random cases with a rate, most of them small, a separate search from other random starts gave one over ten times higher in 1 (2%), by 300,000 times, and over ten times lower in 2.", "DFT refines only the potential's lowest saddle for a stage, unless that fails. "], "molecules": {"Ru(C6H6)": {"repeated": "So it was repeated in ωB97X-V, which gave any structure and vibrations here. ", "spin": "triplet", "other_spins_over_it_kJ_mol": {"singlet, as one determinant that mixes spins (⟨S²⟩ is 1.01 in ωB97M-V), so the pure spin's gap can be twice this": {"ωB97M-V": 33.9, "PW6B95-D3(BJ)": 31.0, "PBE0-D3(BJ)": 33.7, "r²SCAN-D4": 37.4}}, "charges_e": ["Ru +0.20"], "dipole_D": 0.64, "symmetry_number": 6}, "Cl2": {"spin": "singlet", "reacting_bonds": ["Cl–Cl 1.98 Å, order 1.10"], "charges_e": ["Cl -0.00"], "dipole_D": 0.0, "symmetry_number": 2}, "Ru(C6H6)Cl2": {"spin": "singlet", "reacting_bonds": ["Ru–Cl 2.28 Å, order 0.90"], "charges_e": ["Ru +0.41"], "dipole_D": 8.32, "symmetry_number": 2}}, "the_parted_bond_in_the_product": "Cl–Cl 3.23 Å, order 0.02", "reaction_enthalpy_at_298_K_kJ_mol": {"ωB97M-V": -483.7, "PW6B95-D3(BJ)": -489.0, "PBE0-D3(BJ)": -491.2, "r²SCAN-D4": -529.7, "CCSD(T)": -515.1, "range": "46.0 kJ/mol, 9% of their mean size", "signs": "agree"}, "of_which_zero_point_kJ_mol": 11.3, "reaction_entropy_at_298_K_J_mol_K": -147.7, "ωB97M-V_reaction_free_energy_at_1_bar_kJ_mol": {"100 °C": -428.0, "200 °C": -412.4, "300 °C": -396.8, "400 °C": -381.1}, "paths": [{"whole_spin": "singlet", "tries": 168, "path": "The lowest found, which DFT didn't confirm whole, so it has no rate. A lower one may exist.", "stages": [{"repeated": "So it was repeated in ωB97X-V, which gave any structure and vibrations here.", "no_saddle_in_DFT": "The potential has one between the reactants' complex and the product. DFT converged one from it, but its descents didn't reach those minima.", "electronic_energy_of_the_potentials_saddle_over_the_free_reactants_kJ_mol": {"ωB97M-V": 35.6, "PW6B95-D3(BJ)": 30.2, "PBE0-D3(BJ)": 33.3, "r²SCAN-D4": 31.5, "range": "5.4 kJ/mol, 17% of their mean size", "signs": "agree"}}]}, {"whole_spin": "triplet", "tries": 72, "path": "The lowest found. A lower one may exist.", "stages": [{"no_barrier": "On the potential the free reactants can fall together into the product with no barrier. ωB97X-D3(BJ) single points at 16 places on that approach, from -14 to -445 kJ/mol over those molecules in their lowest spins, show none over 4 kJ/mol, though one between two of them wouldn't show, and that functional and basis tend to bind more than ωB97M-V does."}]}], "rates": {"whole_spin": "triplet", "no_saddle": "The methods enter only by the reaction's free energy, so their agreement says nothing of the rate's error.", "°C": [100, 200, 300, 400], "log10_rate_constant_cm3_per_molecule_and_s": {"hard spheres": [-9.5, -9.5, -9.4, -9.4]}, "ωB97M-V_log10_chance_per_collision": [0.0, 0.0, 0.0, 0.0], "ωB97M-V_limited_at_300_°C_by": "the reactants' meeting, so this is only a ceiling, and the need to line up can make the real rate far lower"}, "doubts": ["A single product has to lose its energy in collisions, so at a reactor's low pressure the rate can be far lower, or the product may fall apart in another way.", "Some of these results are doubtful; see the notes after them."], "notes_on_the_results": {"doubts": ["The rate is the triplet path's, which the products in their lowest spins can reach only by a change of spin. That crossing wasn't calculated, and can make it far slower, unless they can first form in that spin at little cost."]}, "run_times": ["search over shapes, conformers and spins, with the learned potential OrbMol-v2, 3 runs (2 to 15 atoms): 12 to 73 s each on 4 vCPUs (AMD EPYC, Intel Xeon).", "ωB97X-D3(BJ) relaxations and vibrations, and single points in four functionals, in PySCF, 2 runs (13 to 15 atoms): 1,203 to 2,159 s each on 8 vCPUs (AMD EPYC).", "ωB97X-D3(BJ) relaxations and vibrations, and single points in four functionals, in PySCF (2 atoms): 15 s on 4 vCPUs (Intel Xeon).", "search for a reaction's path, with the learned potential OrbMol-v2, 3 runs (15 atoms): 270 to 447 s each on 16 vCPUs (AMD EPYC).", "ωB97X-D3(BJ) saddle search and vibrations, and single points in four functionals, in PySCF (15 atoms): 15,326 s on 8 vCPUs (AMD EPYC).", "ωB97X-V saddle search and vibrations, and single points in four functionals, in PySCF (15 atoms): 29,447 s on 32 vCPUs (Intel Xeon).", "ωB97X-D3(BJ) single points along a path, in PySCF (15 atoms): 2,835 s on 8 vCPUs (AMD EPYC).", "ωB97X-V relaxations and vibrations, and single points in four functionals, in PySCF (13 atoms): 893 s on 16 vCPUs (AMD EPYC).", "CCSD(T) in a triple-zeta basis, and MP2 in that and a quadruple-zeta one, in PySCF, 2 runs (13 to 15 atoms): 4,495 to 8,299 s each on 32 vCPUs (AMD EPYC, Intel Xeon).", "CCSD(T) in a triple-zeta basis, and MP2 in that and a quadruple-zeta one, in PySCF (2 atoms): 20 s on 4 vCPUs (AMD EPYC)."]}